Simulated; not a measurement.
{"title": "Br dissolved in Ni, between its sites and at its vacancies", "series": ["Br in elemental metals, at vacancies", "Br in elemental metals, between the sites", "Light impurities in Ni, at vacancies", "Light impurities in Ni, between the sites"], "method": "Plane-wave PAW DFT in VASP 6.6.1, in a neutral periodic cell of the ideal crystal, of fixed size, with no spin–orbit coupling. The crystal is treated as wholly ferromagnetic, even above its Curie point, and RPBE leads since r²SCAN overstates such metals' magnetism. No other magnetic order was tried. The learned potentials PET-OMat-S 1.0 and PET-MAD-S 1.6 proposed structures and shaped the optimiser's steps, and give none of the values. RPBE relaxed them with quicker settings: a coarse 2×2×2 k-mesh, a smearing of 0.2 eV, a cutoff of 400 eV, and softer PAW datasets, some with fewer semicore shells. Those also gave the guest's force constants, by central differences with the host held still. Its final energies are single points at 500 eV, with the recommended or harder datasets, on a 6×6×6 mesh in the coarse mesh's density (Harris's energy), extrapolated from a smearing of 0.1 eV to none. For those each structure was given any symmetry that it had within 0.1 Å, and stretched to those datasets' lattice, which was relaxed at 800 eV. r²SCAN and PBEsol gave single points at those structures on the coarse mesh, stretched to each one's own lattice, and take RPBE's correction for the mesh and its force constants. Each relaxed its own gases and elements.", "search": "Each potential relaxed the guest from starts all over the crystal and within 2.8 Å of each vacancy, and shook the lowest forms. RPBE screened the unlike low ones by single points, and relaxed the likeliest. A lower form can be missed, and the guest meets no other defect or guest. Twenty random cases were searched again, harder and from another seed but with the same potentials. They gave no lower interstitial, and one trap that was 0.04 eV lower. ", "definitions": "A solution energy is that of putting one guest atom in the crystal, in the lowest form found, and is positive where that costs energy. It's static unless it has the zero-point energies, of the guest and the gas alone. At a vacancy the guest may take the empty site or lie beside it, and the removed atom joins the host. A binding energy is that gained when an interstitial guest meets a vacancy that is already there. A solubility is the guests per host atom in equilibrium with 1 bar of each named gas, for an ideal gas and guests that don't meet. Above about −2 it only says how far the guest's activity must fall for the solution to be dilute, and any compound that the guest forms with the host would cap it. Values at a temperature count the guest's own harmonic vibrations and its equivalent places, but not the host's vibrations, expansion, melting or changes of phase, which can be worth a decade or two. A relaxation volume is the defect's swelling of the crystal at a fixed shape: the rise in the cell's pressure times its volume, over the bulk modulus for an even scaling of the perfect crystal. A free crystal's can differ much where the crystal is anisotropic or its atoms shift under pressure, and a small one even in sign. The strain energy is roughly what the even swelling would release, and hasn't been taken off.", "known_errors": "We found no sound measurement for this sort of guest and host, so these values are unchecked. In tests, a still finer mesh moved solution and binding energies by up to 0.07 eV (6%) in eight cases, harder datasets at 600 eV by up to 0.04 eV (1%) in six, and a self-consistent density moved five solution energies by up to 0.03 eV (1%). Seventeen metals' vacancies were within 3% of a second program's. The fine mesh's own correction can be 0.6 eV (20 to 60%), so the other methods, which borrow it, aren't wholly independent. The cell's size wasn't tested. Relaxation volumes come from the coarse mesh, and were up to 12% off for five interstitials, and probably about 20% for copper's vacancy, though one doubtful test gave 50%.", "doubts": ["Some of these results are doubtful; see the notes after them."], "host": {"name": "Ni", "structure": "face-centred cubic", "space_group": "Fm-3m (225)", "RPBE lattice constants, Å": [3.554, 3.554, 3.554], "RPBE bulk modulus, under a uniform stretch with no relaxation, GPa": 175, "supercell": "108 sites, about 10 Å or more from their images", "moment, μB per atom": {"RPBE": 0.66, "r²SCAN": 0.73, "PBEsol": 0.61}}, "forms": {"as an interstitial": {"solution energy, eV": {"from Br₂ gas": {"static": {"RPBE": 6.23, "r²SCAN": 6.87, "PBEsol": 6.1}, "with zero-point energies": {"RPBE": 6.27, "r²SCAN": 6.91, "PBEsol": 6.14}}, "from HBr, leaving H₂": {"static": {"RPBE": 6.71, "r²SCAN": 7.41, "PBEsol": 6.63}, "with zero-point energies": {"RPBE": 6.73, "r²SCAN": 7.43, "PBEsol": 6.65}}}, "agreement": "RPBE, r²SCAN and PBEsol put the static solution energy from Br₂ gas from 6.10 to 6.87 eV, a spread of 12% of RPBE's value.", "log₁₀ of the solubility in this form": {"under Br₂": {"100 °C": {"RPBE": -88.9, "r²SCAN": -97.6, "PBEsol": -87.1}, "400 °C": {"RPBE": -51.1, "r²SCAN": -55.9, "PBEsol": -50.1}, "800 °C": {"RPBE": -33.5, "r²SCAN": -36.6, "PBEsol": -32.9}}, "under HBr and H₂": {"100 °C": {"RPBE": -95.7, "r²SCAN": -105.2, "PBEsol": -94.6}, "400 °C": {"RPBE": -55.1, "r²SCAN": -60.4, "PBEsol": -54.5}, "800 °C": {"RPBE": -36.1, "r²SCAN": -39.5, "PBEsol": -35.7}}}, "RPBE's lowest form": {"form": "The guest lies 1.1 Å from the nearest site, which is one of Ni. Site with no atom of its own within 0.7 Å: Ni (1.1 Å from the guest). An atom of Ni (2.1 Å from the guest) lies off the sites, or shares one.", "guest's nearest atoms' distances, Å": {"Ni": [2.1, 2.2, 2.2, 2.2, 2.2, 2.57]}, "guest's Bader charge, e": -0.36, "guest's Bader volume, Å³": 14.4, "guest's moment, μB": 0.05, "change in the cell's moment, μB": -2.7, "quanta of the guest's vibrations, meV": [26, 26, 32], "relaxation volume, Å³": 28.2, "strain energy of the fixed cell, eV": 0.36, "atoms around the guest (x y z from it, Å)": "Ni 2.10 0.00 0.00; Ni -0.82 0.00 -2.05; Ni -0.82 0.00 2.05; Ni -0.82 -2.05 0.00; Ni -0.82 2.05 0.00; Ni -2.57 0.00 0.00; Ni 1.15 -1.80 -1.80; Ni 1.15 1.80 -1.80; Ni 1.15 -1.80 1.80; Ni 1.15 1.80 1.80"}, "other low forms": [{"static energy over that form, eV": {"RPBE": 0.06, "r²SCAN": 0.16, "PBEsol": 0.05}, "in RPBE": {"form": "The guest lies 1.52 Å from the nearest site, which is one of Ni.", "guest's nearest atoms' distances, Å": {"Ni": [2.13, 2.14, 2.16, 2.22, 2.24, 2.27, 2.77]}, "guest's Bader charge, e": -0.35, "guest's Bader volume, Å³": 14.2, "guest's moment, μB": 0.05, "change in the cell's moment, μB": -2.9, "quanta of the guest's vibrations, meV": [27, 30, 31], "relaxation volume, Å³": 28.1, "strain energy of the fixed cell, eV": 0.36, "atoms around the guest (x y z from it, Å)": "Ni 2.11 -0.27 0.17; Ni -0.36 2.11 0.17; Ni -0.36 -0.26 -2.11; Ni -0.33 -0.24 2.18; Ni -0.32 -2.21 0.15; Ni -2.25 -0.23 0.14; Ni 1.53 1.60 -1.67; Ni 1.53 1.60 1.92; Ni 1.54 -1.99 -1.68; Ni -2.07 1.61 -1.68; Ni 1.55 -2.00 1.93; Ni -2.08 1.62 1.93; Ni -2.08 -2.01 -1.69; Ni -2.09 -2.01 1.94"}}]}, "at a vacancy": {"lone vacancy's formation energy, eV": {"RPBE": 1.36, "r²SCAN": 1.52, "PBEsol": 1.6}, "solution energy, with the making of the vacancy, eV": {"from Br₂ gas": {"static": {"RPBE": 2.75, "r²SCAN": 2.79, "PBEsol": 2.14}, "with zero-point energies": {"RPBE": 2.76, "r²SCAN": 2.79, "PBEsol": 2.15}}, "from HBr, leaving H₂": {"static": {"RPBE": 3.23, "r²SCAN": 3.33, "PBEsol": 2.67}, "with zero-point energies": {"RPBE": 3.22, "r²SCAN": 3.32, "PBEsol": 2.66}}}, "binding energy, eV": {"static": {"RPBE": 4.84, "r²SCAN": 5.61, "PBEsol": 5.56}, "with zero-point energies": {"RPBE": 4.87, "r²SCAN": 5.64, "PBEsol": 5.59}}, "agreement": "RPBE, r²SCAN and PBEsol put the static binding energy from 4.84 to 5.61 eV, a spread of 16% of RPBE's value.", "log₁₀ of the vacancies per host atom that would trap half of the guests": {"100 °C": {"RPBE": -65.9, "r²SCAN": -76.3, "PBEsol": -75.6}, "400 °C": {"RPBE": -36.7, "r²SCAN": -42.6, "PBEsol": -42.1}, "800 °C": {"RPBE": -23.2, "r²SCAN": -26.9, "PBEsol": -26.5}}, "log₁₀ of the solubility in this form, with vacancies in equilibrium": {"under Br₂": {"100 °C": {"RPBE": -41.3, "r²SCAN": -41.8, "PBEsol": -33.0}, "400 °C": {"RPBE": -24.5, "r²SCAN": -24.8, "PBEsol": -19.9}, "800 °C": {"RPBE": -16.7, "r²SCAN": -16.9, "PBEsol": -13.8}}, "under HBr and H₂": {"100 °C": {"RPBE": -48.1, "r²SCAN": -49.4, "PBEsol": -40.6}, "400 °C": {"RPBE": -28.5, "r²SCAN": -29.3, "PBEsol": -24.3}, "800 °C": {"RPBE": -19.3, "r²SCAN": -19.8, "PBEsol": -16.7}}}, "in RPBE": {"form": "The guest is on a site of Ni, 0.0 Å from its centre.", "guest's nearest atoms' distances, Å": {"Ni": [2.59, 2.59, 2.59, 2.59, 2.59, 2.59, 2.59, 2.59, 2.59, 2.59, 2.59, 2.59]}, "guest's Bader charge, e": -0.35, "guest's Bader volume, Å³": 16.0, "guest's moment, μB": 0.09, "change in the cell's moment, μB": -1.6, "quanta of the guest's vibrations, meV": [10, 10, 10], "relaxation volume, Å³": 8.3, "strain energy of the fixed cell, eV": 0.03, "atoms around the guest (x y z from it, Å)": "Ni -1.83 -1.83 0.00; Ni -1.83 1.83 0.00; Ni 1.83 -1.83 0.00; Ni 1.83 1.83 0.00; Ni 0.00 -1.83 -1.83; Ni 0.00 1.83 -1.83; Ni -1.83 0.00 -1.83; Ni 1.83 0.00 -1.83; Ni 0.00 -1.83 1.83; Ni 0.00 1.83 1.83; Ni -1.83 0.00 1.83; Ni 1.83 0.00 1.83"}}}, "notes_on_the_results": {"doubts": ["The fixed cell holds 0.36 eV of strain with the lowest interstitial, and in a larger one its energy would probably be lower by half of that or more."]}, "run_times": ["a perfect crystal, relaxed in r²SCAN in VASP, 2 runs (1 atoms): 64 to 125 s each on 32 vCPUs (AMD EPYC).", "a perfect crystal, relaxed in PBEsol in VASP, 2 runs (1 atoms): 43 to 77 s each on 32 vCPUs (AMD EPYC, Intel Xeon).", "a perfect crystal, relaxed in RPBE in VASP, 3 runs (1 atoms): 54 to 93 s each on 32 vCPUs (AMD EPYC).", "a reference gas, relaxed in r²SCAN in VASP, with its vibrations, 3 runs (2 atoms): 171 to 225 s each on 16 vCPUs (AMD EPYC).", "a reference gas, relaxed in PBEsol in VASP, with its vibrations, 3 runs (2 atoms): 78 to 195 s each on 16 vCPUs (AMD EPYC).", "a reference gas, relaxed in RPBE in VASP, with its vibrations, 3 runs (2 atoms): 80 to 177 s each on 16 vCPUs (AMD EPYC).", "single points in RPBE in VASP, with Bader charges by critic2, and RPBE's levels on the fine mesh, 6 runs (107 to 109 atoms): 2,336 to 9,232 s each on 32 vCPUs (AMD EPYC, Intel Xeon).", "a r²SCAN single point in VASP, on the coarse mesh, 6 runs (107 to 109 atoms): 4,050 to 9,102 s each on 16 vCPUs (AMD EPYC, Intel Xeon).", "a PBEsol single point in VASP, on the coarse mesh, 6 runs (107 to 109 atoms): 1,646 to 2,276 s each on 16 vCPUs (AMD EPYC, Intel Xeon).", "a search for forms and paths with the learned potential PET-OMat-S 1.0, which only proposes structures (109 atoms): 588 s on 8 vCPUs (AMD EPYC).", "a search for forms and paths with the learned potential PET-MAD-S 1.6, which only proposes structures (109 atoms): 434 s on 8 vCPUs (AMD EPYC).", "the choice of the next runs, with any further paths from the learned potential PET-OMat-S 1.0, 5 runs: 2 to 5 s each on 4 vCPUs (AMD EPYC).", "a RPBE single point in VASP, to screen a proposed structure, 12 runs (109 atoms): 1,181 to 5,678 s each on 16 vCPUs (AMD EPYC, Intel Xeon).", "a RPBE relaxation in VASP, with the guest's force constants, 4 runs (108 to 109 atoms): 2,037 to 3,218 s each on 32 vCPUs (AMD EPYC).", "a RPBE search for a saddle in VASP, with the guest's force constants and a descent to its ends (109 atoms): 9,275 s on 32 vCPUs (AMD EPYC).", "a search for single sites' forms with the learned potential PET-MAD-S 1.6, which only proposes structures (107 atoms): 148 s on 4 vCPUs (AMD EPYC).", "a search for single sites' forms with the learned potential PET-OMat-S 1.0, which only proposes structures (107 atoms): 85 s on 4 vCPUs (AMD EPYC).", "a RPBE relaxation in VASP (107 atoms): 1,691 s on 32 vCPUs (AMD EPYC).", "a search for the guest's forms at a vacancy with the learned potential PET-OMat-S 1.0, which only proposes structures (108 atoms): 122 s on 8 vCPUs (AMD EPYC).", "a search for the guest's forms at a vacancy with the learned potential PET-MAD-S 1.6, which only proposes structures (108 atoms): 240 s on 8 vCPUs (Intel Xeon)."]}